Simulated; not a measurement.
{"formula": "Y2Pd3GaSn4", "space_group": "P-4m2", "property": "Bader charges", "method": {"name": "r²SCAN, with Bader's analysis of the density", "program": "our DFT code", "known_error": "In our tests on over 100 crystals, our DFT code's and VASP's mean charges of an element differed by 0.01 e in the median, and by about 0.3 e at most, in perchlorates, where our DFT code's match a calculation with all the electrons."}, "notes": ["Sites are numbered by element in the order of the structure's list, and are given only where an element's atoms differ by 0.05 e or more.", "A Bader charge is not an oxidation state: in a salt it's usually smaller, and in an alloy it also counts how the atoms share the space.", "Our own script averages the atoms' charges, and gives any maximum of the density on a bond between two like atoms of a non-metal or metalloid to those atoms.", "Electrons between the atoms, as in an electride, count as an atom's unless the density has a maximum there.", "The values leave out spin–orbit coupling."], "values": {"mean_charges_e": {"Y": 1.74, "Pd": -1.04, "Ga": 0.01, "Sn": -0.09}, "charges_of_unlike_sites_e": {"Pd1": -0.78, "Pd2": -1.17, "Sn1": 0.17, "Sn2": 0.17, "Sn3": -0.36}, "mean_basin_volumes_Å3": {"Y": 17.5, "Pd": 23.1, "Ga": 18.2, "Sn": 23.3}}, "structure": {"cell": {"a": 4.273, "c": 11.829}, "sites": [["Y", "2g", 0, 0.5, 0.2486], ["Pd", "1a", 0, 0, 0], ["Pd", "2g", 0, 0.5, 0.6421], ["Ga", "1b", 0.5, 0.5, 0], ["Sn", "1c", 0.5, 0.5, 0.5], ["Sn", "1d", 0, 0, 0.5], ["Sn", "2g", 0, 0.5, 0.8589]], "relaxed_in": "r²SCAN", "starting_structure": "a guess, made by putting other elements into a known structure and scaling its cell"}, "ground_state": {"method": "r²SCAN", "program": "our DFT code", "energy_above_hull_meV_per_atom": 80, "magnetic_order": "none"}, "run_times": {"this_property": ["Our DFT code, r²SCAN single point with Bader charges (10 atoms, 384 k-points): 42 s on 4 vCPUs (AMD EPYC)."]}}